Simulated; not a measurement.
{"formula": "RaPtCl5", "space_group": "C2/c", "property": "Bader charges", "method": {"name": "r²SCAN+rVV10, with Bader's analysis of the density", "program": "our DFT code", "known_error": "In our tests on over 100 crystals, our DFT code's and VASP's mean charges of an element differed by 0.01 e in the median, and by about 0.3 e at most, in perchlorates, where our DFT code's match a calculation with all the electrons."}, "notes": ["A Bader charge is not an oxidation state: in a salt it's usually smaller, and in an alloy it also counts how the atoms share the space.", "Our own script averages the atoms' charges, and gives any maximum of the density on a bond between two like atoms of a non-metal or metalloid to those atoms.", "The values leave out spin–orbit coupling.", "The remaining notes are on the crystal's structure and ground state.", "Nearly all the compounds of Ra from which the hull is built are copies of like elements' compounds, so a missing competing phase is likelier than usual.", "The ground state leaves out spin–orbit coupling, which may narrow its gap.", "r²SCAN+rVV10 can choose the wrong magnetic order, or give one to a crystal that really has none."], "caution": "The crystal's structure or ground state is in some doubt; see the notes after the results.", "values": {"mean_charges_e": {"Ra": 1.69, "Pt": 0.86, "Cl": -0.51}, "mean_basin_volumes_Å3": {"Ra": 30.6, "Pt": 15.9, "Cl": 26.6}}, "structure": {"cell": {"a": 11.416, "b": 6.651, "c": 10.468, "beta": 115.52}, "sites": [["Ra", "4e", 0, 0.4973, 0.25], ["Pt", "4a", 0, 0, 0], ["Cl", "4e", 0, 0.9886, 0.25], ["Cl", "8f", 0.1334, 0.2802, 0.5578], ["Cl", "8f", 0.1748, 0.2164, 0.1002]], "relaxed_in": "r²SCAN+rVV10", "starting_structure": "a guess, made by putting other elements into another crystal's structure, with its cell estimated from like compounds, by learned potentials and a fit to DFT's volumes"}, "ground_state": {"method": "r²SCAN+rVV10", "program": "our DFT code", "energy_above_hull_meV_per_atom": 3, "magnetic_order": "antiferromagnetic"}, "notes_on_the_results": {"notes": ["The remaining notes are on the crystal's structure and ground state.", "The crystal's strongest bonds, judged by their lengths, formed layers before its relaxation, and now form a three-dimensional network.", "In r²SCAN+rVV10, a gap as narrow as this crystal's is often half the real one, or less."]}, "run_times": {"this_property": ["Our DFT code, r²SCAN+rVV10 single point with Bader charges (28 atoms, 144 k-points, spin-polarised): 3.5 min on 16 vCPUs (Intel Xeon)."]}}